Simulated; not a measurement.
{"formula": "Ta7Se12", "space_group": "C2/m", "property": "Bader charges", "method": {"name": "r²SCAN+rVV10, with Bader's analysis of the density", "program": "our DFT code", "known_error": "In our tests on over 100 crystals, our DFT code's and VASP's mean charges of an element differed by 0.01 e in the median, and by about 0.3 e at most, in perchlorates, where our DFT code's match a calculation with all the electrons."}, "notes": ["Sites are numbered by element in the order of the structure's list, and are given only where an element's atoms differ by 0.05 e or more.", "A Bader charge is not an oxidation state: in a salt it's usually smaller, and in an alloy it also counts how the atoms share the space.", "Our own script averages the atoms' charges, and gives any maximum of the density on a bond between two like atoms of a non-metal or metalloid to those atoms.", "Electrons between the atoms, as in an electride, count as an atom's unless the density has a maximum there.", "The values leave out spin–orbit coupling.", "The remaining notes are on the crystal's structure and ground state.", "The magnetic orders were compared without spin–orbit coupling, which is strong on Ta, and can change which is lowest.", "r²SCAN+rVV10 can give a metal moments that are too large, or that the real one lacks, and can choose the wrong order."], "caution": "The crystal's structure or ground state is in some doubt; see the notes after the results.", "structure": {"cell": {"a": 5.961, "b": 10.325, "c": 13.169, "beta": 98.68}, "sites": [["Ta", "2a", 0, 0, 0], ["Ta", "4i", 0.0838, 0, 0.251], ["Ta", "8j", 0.0839, 0.3334, 0.2516], ["Se", "4i", 0.2065, 0, 0.6214], ["Se", "4i", 0.2979, 0, 0.8788], ["Se", "8j", 0.2096, 0.1692, 0.1213], ["Se", "8j", 0.2073, 0.3335, 0.6214]], "relaxed_in": "r²SCAN+rVV10", "starting_structure": "a guess, made by putting other elements into another crystal's structure, and relaxing or resizing it with learned potentials"}, "values": {"mean_charges_e": {"Ta": 1.51, "Se": -0.88}, "charges_of_unlike_sites_e": {"Ta1": 1.64, "Ta2": 1.5, "Ta3": 1.49, "Se1": -0.79, "Se2": -0.97, "Se3": -0.97, "Se4": -0.79}, "mean_basin_volumes_Å3": {"Ta": 14.3, "Se": 25.0}}, "ground_state": {"method": "r²SCAN+rVV10", "program": "our DFT code", "energy_above_hull_meV_per_atom": 0, "magnetic_order": "ferromagnetic", "kind_of_order_is_decided_in_this_method": false}, "notes_on_the_results": {"notes": ["The remaining notes are on the crystal's structure and ground state.", "The magnetic order is undecided, since the lowest states are too close to rank with confidence."]}, "run_times": {"this_property": ["Our DFT code, r²SCAN+rVV10 single point with Bader charges (19 atoms, 300 k-points, spin-polarised): 2.8 min on 16 vCPUs (AMD EPYC)."]}}